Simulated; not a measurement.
{"series": "Adsorption of the compounds SiX4 on aminated monoclinic HfO₂(001), with 3.8 bridging NH₂ and 3.8 bridging OH per nm², beyond DFT", "what_changes": "the ligands", "about": "These values are gathered from the members' own records, and the series may have further members that aren't given here. A pair of members is compared in the methods that have both. The methods disagree on it if two put it in opposite orders, each by more than any stated margin, and it's otherwise too close to tell if one is within that margin. Signs are counted likewise. A percentage is null where the mean size is within the margin. Agreement between methods doesn't show that they're right.", "quantities": [{"quantity": "adsorption energy, in eV", "methods_and_checks": ["Plane-wave PAW DFT, with one adsorbate in a periodic slab's cell. A learned potential proposed the poses, r²SCAN+rVV10 relaxed the best, and the other functionals took its lowest structure, which they relaxed again on metals and left as it was elsewhere, so another form may be lower in them. Each value is for the lowest structure found in which the adsorbate stays whole, counted from the clean slab and the free adsorbate, and is negative for binding. A member that reacted in every start, or in effect in its lowest structure, is missing. Reactions weren't searched for and no barrier was calculated, so a member with no remark on a lower product may be only metastable too. Members can also differ in their cell, as each one's coverage shows, and unlike surfaces in their slab's thickness and in how fully they're ended. The methods beyond DFT are single points on r²SCAN+rVV10's structures. The RPA takes the whole slab and PBEsol's orbitals, and rSE adds renormalised single excitations. A CCSD(T)-corrected value is RPA+rSE's on the slab, or failing that r²SCAN+rVV10's, plus CCSD(T)'s difference from it on a capped cluster."], "members": [{"member": "SiH4", "note": "0.9 per nm²; H partly bonded to the surface's Hf at 2.64 Å; counted from a metastable form of the clean slab; in r²SCAN+rVV10 its class is unchecked against measurements; in RPA+rSE its class is unchecked against measurements", "RPA+rSE": -0.33, "RPA": -0.21, "r²SCAN+rVV10": -0.34, "rev-vdW-DF2": -0.28, "RPBE-D3": -0.33, "HSE06-D3": -0.42, "ωB97M-V": -0.38}, {"member": "SiCl4", "note": "0.9 per nm²; Si bonded to the surface's O at 1.66 Å, hydrogen-bonded; counted from a metastable form of the clean slab; in r²SCAN+rVV10 its class is unchecked against measurements; in RPA+rSE its class is unchecked against measurements", "RPA+rSE": -1.35, "RPA": -1.05, "r²SCAN+rVV10": -1.37, "rev-vdW-DF2": -1.05, "RPBE-D3": -0.86, "HSE06-D3": -1.6, "ωB97M-V": -1.5}], "agreement": {"margin": 0.05, "all methods": {"on_each_member's_sign": {"agree": 2, "disagree": 0}, "on_each_pair's_order": {"agree": 1, "disagree": 0}}, "RPA against RPA+rSE": {"on_each_member's_sign": {"agree": 2, "disagree": 0}, "on_each_pair's_order": {"agree": 1, "disagree": 0}, "mean_difference": 0.21, "mean_absolute_difference_as_percent_of_the_mean_size": 25.0, "mean_absolute_difference_in_changes_between_members_as_percent_of_their_mean_size": 17.6}, "r²SCAN+rVV10 against RPA+rSE": {"on_each_member's_sign": {"agree": 2, "disagree": 0}, "on_each_pair's_order": {"agree": 1, "disagree": 0}, "mean_difference": -0.015, "mean_absolute_difference_as_percent_of_the_mean_size": 1.8, "mean_absolute_difference_in_changes_between_members_as_percent_of_their_mean_size": 1.0}, "rev-vdW-DF2 against RPA+rSE": {"on_each_member's_sign": {"agree": 2, "disagree": 0}, "on_each_pair's_order": {"agree": 1, "disagree": 0}, "mean_difference": 0.175, "mean_absolute_difference_as_percent_of_the_mean_size": 20.8, "mean_absolute_difference_in_changes_between_members_as_percent_of_their_mean_size": 24.5}, "RPBE-D3 against RPA+rSE": {"on_each_member's_sign": {"agree": 2, "disagree": 0}, "on_each_pair's_order": {"agree": 1, "disagree": 0}, "mean_difference": 0.245, "mean_absolute_difference_as_percent_of_the_mean_size": 29.2, "mean_absolute_difference_in_changes_between_members_as_percent_of_their_mean_size": 48.0}, "HSE06-D3 against RPA+rSE": {"on_each_member's_sign": {"agree": 2, "disagree": 0}, "on_each_pair's_order": {"agree": 1, "disagree": 0}, "mean_difference": -0.17, "mean_absolute_difference_as_percent_of_the_mean_size": 20.2, "mean_absolute_difference_in_changes_between_members_as_percent_of_their_mean_size": 15.7}, "ωB97M-V against RPA+rSE": {"on_each_member's_sign": {"agree": 2, "disagree": 0}, "on_each_pair's_order": {"agree": 1, "disagree": 0}, "mean_difference": -0.1, "mean_absolute_difference_as_percent_of_the_mean_size": 11.9, "mean_absolute_difference_in_changes_between_members_as_percent_of_their_mean_size": 9.8}}}]}